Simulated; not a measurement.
{"material": "Fm-3m LiI(110) on P-3m1 La₂O₃(0001)", "family": "junctions of semiconductors and insulators", "design": {"substrate": "La2O3", "film": "LiI", "fit": 1}, "method": "One abrupt interface between two stoichiometric slabs in vacuum, at 0 K, with the film strained to the substrate. Indices are on the axes of each space group's standard setting. Each crystal was relaxed beforehand in r²SCAN+rVV10 in VASP. The learned potential PET-MAD ranked its faces and endings, and with D3 chose the arrangement, and but for magnetic metals and some other magnets set the film's thinning and inner displacements and each slab's far face, which DFT holds as they are. r²SCAN+rVV10 in our DFT code (PAW, 480 eV, dipole correction) relaxed up to 6 Å on each side of the interface, and the same atoms of each slab alone, for up to three pairs of endings. The values are those of the pair with the highest work of separation less the cost of its two cuts, which is the potential's less what the bare slabs gain in DFT. Band edges are those of the unstrained bulk crystals in HSE06, plus any spin–orbit shift from r²SCAN in VASP, lined up by the atoms' potentials in each slab's middle, and followed to the interface along any field there.", "check_against_measurements": {"summary": "The valence offsets were compared with published measurements on 103 pairs, whatever face was measured, and the conduction offsets on 40, many of them derived from measured gaps. They were 0.91 and 0.93 eV off (root mean square). Half of the valence offsets were within 0.38 eV, but 19 missed by over 1 eV, and the worst by 3.9 eV. Sorted afterwards, those with a face that is said to be made neutral by a partly filled plane, or with a warning of a field, did no better than predicting no change, and those with a gap of over 6 eV were about 1.2 eV off. The work and the dipole are unchecked. About a fifth of the library was added after this comparison: most of its magnets, ordered alloys and semimetals, every crystal of over 24 atoms, and those with Pr, Nd or a noble gas.", "properties": {"valence offset": {"bar": "missed, with a mean error in a change of 0.92 eV, against a bar of 0.35 and 1.76 for predicting no change", "least_change_taken_as_resolved": "0.95 eV"}, "conduction offset": {"bar": "missed, with a mean error in a change of 0.70 eV, against a bar of 0.35 and 1.42 for predicting no change", "least_change_taken_as_resolved": "0.95 eV"}}}, "known_limit": "Our DFT code often warns that a k-mesh, which is shifted off Γ, lacks the crystal's symmetry. For 107 bulk crystals with that warning, the HSE06 gaps were within 0.1 eV of VASP's. Its effect on the slabs is untested.", "warnings": ["Nothing tests how far the two crystals would react in time, or whether this interface could be grown. Other faces, endings or oxygen contents can give very different values."], "caution": "Some of these results are doubtful; see the notes after them.", "substrate": {"formula": "La2O3", "space_group": "P-3m1", "lattice_lengths_A": [3.924, 3.924, 6.077], "face": "(0001)", "cells_in_the_ending": 1, "outer_planes_before_relaxing": "O, La at 0.7 Å, O at 2.1 Å", "on_the_relaxed_bare_face": "each element's outermost atom lies at a depth of 0.0 Å for O and 0.6 Å for La", "hse06_gap_eV": 5.27, "r2scan_rvv10_gap_without_spin_orbit_coupling_eV": 4.18, "spin_orbit_coupling_included": true, "bare_ionisation_energy_eV": 6.37, "bare_electron_affinity_eV": 1.09}, "film": {"formula": "LiI", "space_group": "Fm-3m", "lattice_lengths_A": [5.97, 5.97, 5.97], "face": "(110)", "cells_in_the_ending": 1, "outer_planes_before_relaxing": "LiI, LiI at 2.1 Å", "on_the_relaxed_bare_face": "each element's outermost atom lies at a depth of 0.0 Å for I and 0.4 Å for Li", "note": "The lattice lengths are the unstrained crystal's, and the bare levels the strained film's.", "hse06_gap_eV": 4.96, "r2scan_rvv10_gap_without_spin_orbit_coupling_eV": 4.96, "spin_orbit_coupling_included": true, "bare_ionisation_energy_eV": 6.22, "bare_electron_affinity_eV": 1.25}, "fit": "6 cells of LiI(110) on 11 of La₂O₃(0001), with [1-1-1] along [5-4-10], in 146.7 Å² and 273 atoms; the film is strained by +1.7% and −4.6% in the plane and +1.0% along its normal", "values": {"valence_offset_eV": 0.78, "conduction_offset_eV": 0.47, "work_of_separation_J_per_m2": 0.68, "shortest_distance_across_A": 1.82, "interface_dipole_eV": 0.63, "alignment": "staggered (type II), with the lower conduction edge in La₂O₃ and the higher valence edge in LiI"}, "standard_errors": {}, "definitions": {"valence_offset_eV": "The film's valence edge less the substrate's.", "conduction_offset_eV": "The film's conduction edge less the substrate's.", "work_of_separation_J_per_m2": "The energy to part the interface into two relaxed slabs, with the film still strained.", "shortest_distance_across_A": "The shortest distance between an atom of the substrate and one of the film.", "interface_dipole_eV": "How far joining raises the film's levels against the substrate's, from where a common vacuum level puts them."}, "search": ["the learned potential PET-MAD, with D3's dispersion, relaxed 32 placings, and has a work of separation of 0.77 J/m² for this one", "La₂O₃ ends, before relaxing and in one cell of its face, in O, La at 0.7 Å, O at 2.1 Å", "LiI ends, before relaxing and in one cell of its face, in LiI, LiI at 2.1 Å"], "other_endings": [], "bonding": "shortest distance across 1.82 Å (Li–O, the film's atom first); contacts within 1.17 times their covalent radii and 0.7 Å of both atoms' shortest: Li–O 4.1 per nm² at 1.82–1.88 Å, I–La 7.5 per nm² at 3.37–3.95 Å", "structure": {"cell_A": [[-1.962, 10.195, 0.0], [-13.734, -3.398, 0.0], [0.0, 0.0, 50.4]], "symbols": "O La O La O O La O La O O La O La O O La O La O O La O La O O La O La O O La O La O O La O La O O La O La O O La O La O O La O La O O La O La O O La O La O O La O La O O La O La O O La O La O O La O La O O La O La O O La O La O O La O La O O La O La O O La O La O O La O La O O La O La O O La O La O O La O La O O La O La O O La O La O O La O La O O La O La O O La O La O O La O La O O La O La O Li I Li I Li I Li I Li I Li I Li I Li I Li I Li I Li I Li I Li I Li I Li I Li I Li I Li I Li I Li I Li I Li I Li I Li I Li I Li I Li I Li I Li I Li I Li I Li I Li I Li I Li I Li I Li I Li I Li I Li I Li I Li I Li I Li I Li I Li I Li I Li I Li I Li I Li I Li I Li I Li I", "substrate_atoms": 165, "positions_from_the_learned_potential_A": [[-11.77, 2.26, 7.26], [-9.81, 1.13, 7.89], [-11.77, 0.01, 9.43], [-11.78, 2.26, 10.92], [-9.81, 1.13, 11.59], [-11.77, 2.27, 13.36], [-9.81, 1.13, 14.02], [-11.77, -0.0, 15.51], [-11.77, 2.27, 17.0], [-9.81, 1.13, 17.66], [-11.86, 2.26, 19.37], [-9.9, 1.13, 20.07], [-11.55, -0.16, 21.63], [-11.85, 2.33, 23.11], [-9.85, 1.14, 24.02], [-13.74, 5.66, 7.26], [-11.78, 4.53, 7.89], [-13.73, 3.4, 9.43], [-13.74, 5.66, 10.92], [-11.77, 4.53, 11.59], [-13.73, 5.66, 13.36], [-11.77, 4.53, 14.02], [-13.73, 3.4, 15.51], [-13.73, 5.66, 17.0], [-11.77, 4.53, 17.66], [-13.78, 5.68, 19.38], [-11.82, 4.53, 20.08], [-13.38, 3.75, 21.63], [-13.73, 5.65, 23.12], [-11.74, 4.57, 24.1], [-7.85, 2.26, 7.26], [-5.89, 1.13, 7.89], [-7.85, 0.01, 9.43], [-7.85, 2.26, 10.92], [-5.88, 1.13, 11.59], [-7.85, 2.27, 13.36], [-5.89, 1.13, 14.02], [-7.85, -0.0, 15.51], [-7.85, 2.27, 17.0], [-5.89, 1.13, 17.66], [-7.83, 2.32, 19.53], [-5.91, 1.19, 20.2], [-8.35, 0.18, 21.58], [-7.96, 2.06, 23.01], [-5.89, 0.87, 22.86], [-9.81, 5.66, 7.26], [-7.85, 4.53, 7.89], [-9.81, 3.4, 9.43], [-9.81, 5.66, 10.92], [-7.85, 4.53, 11.59], [-9.81, 5.66, 13.36], [-7.85, 4.53, 14.02], [-9.81, 3.4, 15.51], [-9.81, 5.66, 17.0], [-7.85, 4.53, 17.66], [-9.74, 5.75, 19.78], [-7.76, 4.57, 20.17], [-10.27, 3.18, 21.68], [-9.97, 5.58, 22.89], [-8.0, 4.39, 22.71], [-9.81, -1.14, 7.26], [-9.81, 7.92, 7.89], [-11.77, 6.8, 9.43], [-9.81, -1.13, 10.92], [-9.81, 7.93, 11.59], [-9.81, -1.13, 13.36], [-9.81, 7.93, 14.02], [-11.77, 6.8, 15.51], [-9.81, -1.13, 17.0], [-9.81, 7.93, 17.66], [-9.79, -1.18, 19.39], [-9.81, 8.07, 20.2], [-12.1, 6.66, 21.73], [-9.91, -1.12, 23.09], [-9.79, 7.9, 22.9], [-3.93, 2.26, 7.26], [-1.96, 1.13, 7.89], [-3.92, 0.01, 9.43], [-3.93, 2.26, 10.92], [-1.96, 1.13, 11.59], [-3.92, 2.27, 13.36], [-1.96, 1.13, 14.02], [-3.92, -0.0, 15.51], [-3.92, 2.27, 17.0], [-1.96, 1.13, 17.66], [-3.95, 2.11, 19.4], [-1.95, 1.09, 20.12], [-3.48, -0.36, 21.9], [-3.94, 2.23, 23.23], [-1.75, 1.3, 24.13], [-5.89, 5.66, 7.26], [-3.93, 4.53, 7.89], [-5.88, 3.4, 9.43], [-5.89, 5.66, 10.92], [-3.92, 4.53, 11.59], [-5.89, 5.66, 13.36], [-3.92, 4.53, 14.02], [-5.89, 3.4, 15.51], [-5.89, 5.66, 17.0], [-3.92, 4.53, 17.66], [-5.89, 5.63, 19.37], [-3.93, 4.42, 20.1], [-5.56, 3.41, 21.61], [-5.89, 5.47, 23.12], [-3.84, 4.44, 24.14], [-5.89, -1.14, 7.26], [-5.89, 7.92, 7.89], [-7.85, 6.8, 9.43], [-5.89, -1.13, 10.92], [-5.88, 7.93, 11.59], [-5.89, -1.13, 13.36], [-5.89, 7.93, 14.02], [-7.85, 6.8, 15.51], [-5.89, -1.13, 17.0], [-5.89, 7.93, 17.66], [-5.87, -1.09, 19.57], [-5.8, 7.87, 20.13], [-7.34, 6.98, 21.71], [-7.63, 8.78, 23.21], [-5.74, 7.61, 24.13], [-13.74, -1.14, 7.26], [-11.78, -2.27, 7.89], [-13.73, -3.39, 9.43], [-13.74, -1.13, 10.92], [-11.77, -2.26, 11.59], [-13.73, -1.13, 13.36], [-11.77, -2.27, 14.02], [0.0, 0.0, 15.51], [-13.73, -1.13, 17.0], [-11.77, -2.27, 17.66], [-13.77, -1.06, 19.45], [-11.79, -2.26, 20.08], [-13.67, -3.05, 21.55], [-13.75, -1.14, 22.97], [-11.94, -2.31, 23.96], [-1.96, 5.66, 7.26], [-13.74, 1.13, 7.89], [-1.96, 3.4, 9.43], [-1.96, 5.66, 10.92], [-13.73, 1.13, 11.59], [-1.96, 5.66, 13.36], [-13.73, 1.13, 14.02], [-1.96, 3.4, 15.51], [-1.96, 5.66, 17.0], [-13.73, 1.13, 17.66], [-1.92, 5.69, 19.6], [-13.71, 1.16, 20.14], [-2.37, 3.1, 21.71], [-2.2, 5.63, 23.04], [-13.89, 1.21, 22.67], [-3.93, 9.06, 7.26], [-1.96, 7.92, 7.89], [-3.92, 6.8, 9.43], [-3.93, 9.06, 10.92], [-1.96, 7.93, 11.59], [-3.92, 9.06, 13.36], [-1.96, 7.93, 14.02], [-3.92, 6.8, 15.51], [-3.92, 9.06, 17.0], [-1.96, 7.93, 17.66], [-3.84, 9.02, 19.45], [-1.9, 7.98, 20.19], [-4.15, 6.26, 21.71], [-3.96, 9.13, 23.48], [-2.11, 7.98, 22.74], [-11.01, 3.33, 42.74], [-9.05, 5.59, 43.14], [-10.52, 7.01, 41.16], [-12.49, 4.74, 40.9], [-11.03, 3.32, 38.76], [-9.06, 5.58, 38.84], [-10.52, 7.0, 36.74], [-12.48, 4.74, 36.74], [-11.01, 3.32, 34.6], [-9.05, 5.59, 34.6], [-10.52, 7.0, 32.47], [-12.48, 4.74, 32.47], [-11.04, 3.38, 30.34], [-9.03, 5.57, 30.35], [-10.32, 7.22, 28.52], [-12.5, 4.76, 28.27], [-11.33, 4.78, 25.87], [-8.71, 6.06, 25.93], [-4.14, 5.03, 42.74], [-2.18, 7.29, 43.14], [-3.66, 8.7, 41.16], [-5.62, 6.44, 40.9], [-4.16, 5.02, 38.76], [-2.19, 7.28, 38.84], [-3.66, 8.7, 36.74], [-5.62, 6.44, 36.74], [-4.15, 5.02, 34.6], [-2.18, 7.29, 34.6], [-3.66, 8.7, 32.47], [-5.62, 6.44, 32.47], [-4.11, 5.0, 30.41], [-2.16, 7.27, 30.34], [-3.63, 8.64, 28.34], [-5.51, 6.37, 28.28], [-3.98, 4.69, 25.97], [-2.15, 7.31, 26.04], [-13.95, 6.16, 42.74], [-10.03, -1.77, 43.14], [-11.51, -0.36, 41.16], [-13.47, -2.63, 40.9], [-13.97, 6.15, 38.76], [-10.04, -1.78, 38.84], [-11.5, -0.36, 36.74], [-13.47, -2.62, 36.74], [-13.96, 6.15, 34.6], [-10.03, -1.78, 34.6], [-11.5, -0.36, 32.47], [-13.47, -2.62, 32.47], [-13.95, 6.14, 30.35], [-10.12, -1.8, 30.42], [-11.38, -0.24, 28.42], [-13.56, -2.7, 28.04], [-12.13, -2.09, 25.76], [-9.65, -1.67, 26.41], [-7.09, 7.86, 42.74], [-3.16, -0.07, 43.14], [-4.64, 1.34, 41.16], [-6.6, -0.93, 40.9], [-7.1, 7.85, 38.76], [-3.17, -0.08, 38.84], [-4.64, 1.34, 36.74], [-6.6, -0.93, 36.74], [-7.09, 7.85, 34.6], [-3.17, -0.08, 34.6], [-4.64, 1.34, 32.47], [-6.6, -0.93, 32.47], [-7.1, 7.89, 30.4], [-3.09, -0.07, 30.38], [-4.79, 1.25, 28.53], [-6.6, -0.87, 28.54], [-6.11, 7.5, 25.93], [-3.8, -0.05, 26.25], [-1.2, 2.2, 42.74], [-12.97, 1.06, 43.14], [-14.45, 2.47, 41.16], [-2.68, 3.6, 40.9], [-1.22, 2.18, 38.76], [-12.98, 1.05, 38.84], [-14.45, 2.47, 36.74], [-2.67, 3.61, 36.74], [-1.2, 2.19, 34.6], [-12.98, 1.06, 34.6], [-14.45, 2.47, 32.47], [-2.67, 3.61, 32.47], [-1.19, 2.18, 30.35], [-13.03, 1.03, 30.31], [-14.41, 2.5, 28.22], [-2.69, 3.52, 28.11], [-1.68, 1.64, 25.99], [-12.98, 0.81, 26.02], [-8.07, 0.5, 42.74], [-6.1, 2.76, 43.14], [-7.58, 4.17, 41.16], [-9.55, 1.91, 40.9], [-8.08, 0.48, 38.76], [-6.12, 2.75, 38.84], [-7.58, 4.17, 36.74], [-9.54, 1.91, 36.74], [-8.07, 0.49, 34.6], [-6.11, 2.76, 34.6], [-7.58, 4.17, 32.47], [-9.54, 1.91, 32.47], [-8.08, 0.53, 30.39], [-6.1, 2.83, 30.37], [-7.57, 4.19, 28.23], [-9.56, 2.03, 28.29], [-9.95, 0.99, 25.83], [-6.37, 2.89, 25.88]], "relaxed_positions_A": [[-11.77, 2.26, 7.26], [-9.81, 1.13, 7.89], [-11.77, 0.01, 9.43], [-11.78, 2.26, 10.92], [-9.81, 1.13, 11.59], [-11.77, 2.27, 13.36], [-9.81, 1.13, 14.02], [-11.77, 0.0, 15.51], [-11.77, 2.27, 17.0], [-9.81, 1.13, 17.66], [-11.83, 2.25, 19.38], [-9.86, 1.11, 20.08], [-11.56, -0.12, 21.63], [-11.81, 2.33, 23.1], [-9.8, 1.15, 24.01], [-13.74, 5.66, 7.26], [-11.78, 4.53, 7.89], [-13.73, 3.4, 9.43], [-13.74, 5.66, 10.92], [-11.77, 4.53, 11.59], [-13.73, 5.66, 13.36], [-11.77, 4.53, 14.02], [-13.73, 3.4, 15.51], [-13.73, 5.66, 17.0], [-11.77, 4.53, 17.66], [-13.77, 5.68, 19.4], [-11.8, 4.52, 20.08], [-13.4, 3.7, 21.63], [-13.73, 5.66, 23.1], [-11.75, 4.57, 24.08], [-7.85, 2.26, 7.26], [-5.89, 1.13, 7.89], [-7.85, 0.01, 9.43], [-7.85, 2.26, 10.92], [-5.88, 1.13, 11.59], [-7.85, 2.27, 13.36], [-5.89, 1.13, 14.02], [-7.85, 0.0, 15.51], [-7.85, 2.27, 17.0], [-5.89, 1.13, 17.66], [-7.83, 2.32, 19.54], [-5.91, 1.18, 20.18], [-8.22, 0.09, 21.56], [-7.92, 2.11, 23.02], [-5.88, 0.95, 22.98], [-9.81, 5.66, 7.26], [-7.85, 4.53, 7.89], [-9.81, 3.4, 9.43], [-9.81, 5.66, 10.92], [-7.85, 4.53, 11.59], [-9.81, 5.66, 13.36], [-7.85, 4.53, 14.02], [-9.81, 3.4, 15.51], [-9.81, 5.66, 17.0], [-7.85, 4.53, 17.66], [-9.76, 5.73, 19.66], [-7.79, 4.57, 20.17], [-10.19, 3.2, 21.65], [-9.93, 5.62, 22.96], [-7.97, 4.42, 22.87], [-9.81, -1.14, 7.26], [-9.81, 7.92, 7.89], [-11.77, 6.8, 9.43], [-9.81, -1.13, 10.92], [-9.81, 7.93, 11.59], [-9.81, -1.13, 13.36], [-9.81, 7.93, 14.02], [-11.77, 6.8, 15.51], [-9.81, -1.13, 17.0], [-9.81, 7.93, 17.66], [-9.78, -1.18, 19.39], [-9.8, 8.03, 20.16], [-12.02, 6.69, 21.72], [-9.88, -1.13, 23.11], [-9.82, 7.9, 23.22], [-3.93, 2.26, 7.26], [-1.96, 1.13, 7.89], [-3.92, 0.01, 9.43], [-3.93, 2.26, 10.92], [-1.96, 1.13, 11.59], [-3.92, 2.27, 13.36], [-1.96, 1.13, 14.02], [-3.92, 0.0, 15.51], [-3.92, 2.27, 17.0], [-1.96, 1.13, 17.66], [-3.96, 2.14, 19.41], [-1.95, 1.09, 20.11], [-3.52, -0.29, 21.88], [-3.91, 2.24, 23.22], [-1.76, 1.28, 24.11], [-5.89, 5.66, 7.26], [-3.93, 4.53, 7.89], [-5.88, 3.4, 9.43], [-5.89, 5.66, 10.92], [-3.92, 4.53, 11.59], [-5.89, 5.66, 13.36], [-3.92, 4.53, 14.02], [-5.89, 3.4, 15.51], [-5.89, 5.66, 17.0], [-3.92, 4.53, 17.66], [-5.91, 5.63, 19.38], [-3.95, 4.44, 20.1], [-5.61, 3.44, 21.6], [-5.89, 5.5, 23.12], [-3.84, 4.49, 24.1], [-5.89, -1.14, 7.26], [-5.89, 7.92, 7.89], [-7.85, 6.8, 9.43], [-5.89, -1.13, 10.92], [-5.88, 7.93, 11.59], [-5.89, -1.13, 13.36], [-5.89, 7.93, 14.02], [-7.85, 6.8, 15.51], [-5.89, -1.13, 17.0], [-5.89, 7.93, 17.66], [-5.87, -1.08, 19.55], [-5.82, 7.87, 20.12], [-7.54, 6.97, 21.63], [-7.71, 8.85, 23.14], [-5.88, 7.66, 24.12], [-13.74, -1.14, 7.26], [-11.78, -2.27, 7.89], [-13.73, -3.39, 9.43], [-13.74, -1.13, 10.92], [-11.77, -2.26, 11.59], [-13.73, -1.13, 13.36], [-11.77, -2.27, 14.02], [0.0, 0.0, 15.51], [-13.73, -1.13, 17.0], [-11.77, -2.27, 17.66], [-13.76, -1.06, 19.47], [-11.78, -2.26, 20.07], [-13.67, -3.1, 21.54], [-13.74, -1.14, 22.95], [-11.93, -2.3, 23.94], [-1.96, 5.66, 7.26], [-13.74, 1.13, 7.89], [-1.96, 3.4, 9.43], [-1.96, 5.66, 10.92], [-13.73, 1.13, 11.59], [-1.96, 5.66, 13.36], [-13.73, 1.13, 14.02], [-1.96, 3.4, 15.51], [-1.96, 5.66, 17.0], [-13.73, 1.13, 17.66], [-1.92, 5.7, 19.64], [-13.7, 1.17, 20.14], [-2.33, 3.14, 21.69], [-2.16, 5.65, 23.0], [-13.86, 1.2, 22.77], [-3.93, 9.06, 7.26], [-1.96, 7.92, 7.89], [-3.92, 6.8, 9.43], [-3.93, 9.06, 10.92], [-1.96, 7.93, 11.59], [-3.92, 9.06, 13.36], [-1.96, 7.93, 14.02], [-3.92, 6.8, 15.51], [-3.92, 9.06, 17.0], [-1.96, 7.93, 17.66], [-3.86, 9.03, 19.45], [-1.92, 7.99, 20.19], [-4.2, 6.39, 21.69], [-4.0, 9.11, 23.45], [-2.11, 7.99, 22.81], [-11.0, 3.33, 42.83], [-9.03, 5.6, 43.23], [-10.51, 7.01, 41.26], [-12.47, 4.74, 40.99], [-11.01, 3.32, 38.85], [-9.04, 5.58, 38.94], [-10.51, 7.01, 36.83], [-12.47, 4.74, 36.83], [-11.0, 3.32, 34.7], [-9.04, 5.59, 34.7], [-10.51, 7.01, 32.57], [-12.47, 4.74, 32.57], [-11.02, 3.38, 30.37], [-9.01, 5.58, 30.45], [-10.29, 7.14, 28.51], [-12.49, 4.74, 28.31], [-11.4, 4.77, 25.86], [-8.8, 5.89, 26.13], [-4.13, 5.03, 42.83], [-2.16, 7.3, 43.23], [-3.64, 8.71, 41.26], [-5.61, 6.44, 40.99], [-4.14, 5.02, 38.85], [-2.18, 7.28, 38.94], [-3.64, 8.71, 36.83], [-5.6, 6.44, 36.83], [-4.13, 5.02, 34.7], [-2.17, 7.29, 34.7], [-3.64, 8.71, 32.57], [-5.6, 6.44, 32.57], [-4.09, 4.99, 30.43], [-2.15, 7.27, 30.4], [-3.66, 8.66, 28.31], [-5.5, 6.37, 28.29], [-3.95, 4.69, 25.94], [-2.13, 7.28, 26.05], [-13.94, 6.16, 42.83], [-10.01, -1.77, 43.23], [-11.49, -0.36, 41.26], [-13.46, -2.62, 40.99], [-13.95, 6.15, 38.85], [-10.02, -1.78, 38.94], [-11.49, -0.36, 36.83], [-13.45, -2.62, 36.83], [-13.94, 6.16, 34.7], [-10.02, -1.77, 34.7], [-11.49, -0.36, 32.57], [-13.45, -2.62, 32.57], [-13.94, 6.14, 30.39], [-10.09, -1.81, 30.5], [-11.37, -0.28, 28.45], [-13.52, -2.71, 28.06], [-12.09, -2.08, 25.74], [-9.63, -1.64, 26.47], [-7.07, 7.86, 42.83], [-3.15, -0.07, 43.23], [-4.62, 1.34, 41.26], [-6.59, -0.92, 40.99], [-7.09, 7.85, 38.85], [-3.16, -0.08, 38.94], [-4.62, 1.34, 36.83], [-6.58, -0.92, 36.83], [-7.07, 7.86, 34.7], [-3.15, -0.07, 34.7], [-4.62, 1.34, 32.57], [-6.58, -0.92, 32.57], [-7.06, 7.89, 30.44], [-3.08, -0.05, 30.46], [-4.81, 1.31, 28.47], [-6.58, -0.88, 28.6], [-6.25, 7.5, 25.92], [-3.66, -0.12, 26.37], [-1.19, 2.2, 42.83], [-12.96, 1.07, 43.23], [-14.43, 2.48, 41.26], [-2.66, 3.61, 40.99], [-1.2, 2.19, 38.85], [-12.97, 1.05, 38.94], [-14.43, 2.48, 36.83], [-2.66, 3.61, 36.83], [-1.19, 2.19, 34.7], [-12.96, 1.06, 34.7], [-14.43, 2.48, 32.57], [-2.66, 3.61, 32.57], [-1.17, 2.17, 30.36], [-13.01, 1.03, 30.38], [-14.42, 2.49, 28.22], [-2.66, 3.52, 28.11], [-1.65, 1.6, 25.96], [-12.92, 0.8, 26.06], [-8.05, 0.5, 42.83], [-6.09, 2.76, 43.23], [-7.57, 4.18, 41.26], [-9.53, 1.91, 40.99], [-8.07, 0.49, 38.85], [-6.1, 2.75, 38.94], [-7.56, 4.17, 36.83], [-9.53, 1.91, 36.83], [-8.05, 0.49, 34.7], [-6.09, 2.76, 34.7], [-7.56, 4.17, 32.57], [-9.53, 1.91, 32.57], [-8.08, 0.52, 30.44], [-6.08, 2.83, 30.44], [-7.57, 4.19, 28.2], [-9.53, 2.02, 28.34], [-9.95, 1.01, 25.82], [-6.29, 2.84, 25.96]], "largest_force_eV_per_A": 0.027}, "notes_on_the_results": {"warnings": ["The joined cell has rearranged, moving an atom of Li in LiI by 2.0 Å, and another search could end elsewhere.", "The crystals have begun to react or mix, and the values include that. These atoms have lost at least half of their shortest bonds to their own crystal, and are bonded to the other: 1 Li of LiI (from I to O)."]}, "run_times": ["structure search with the learned potential PET-MAD and D3 (273 atoms): 464 s on 16 vCPUs (AMD EPYC).", "r²SCAN+rVV10 potentials and edges of a bulk crystal in our DFT code, 2 runs (2 to 5 atoms): 4 to 6 s each on 16 vCPUs (AMD EPYC).", "HSE06 band edges of a bulk crystal in our DFT code, 2 runs (2 to 5 atoms): 6 to 7 s each on 16 vCPUs (AMD EPYC).", "r²SCAN+rVV10 relaxation of a slab in our DFT code, 3 runs (108 to 273 atoms): 55 to 2,421 s each on 16 vCPUs (AMD EPYC, Intel Xeon).", "r²SCAN+rVV10 single point of a slab in our DFT code, 3 runs (108 to 273 atoms): 53 to 652 s each on 16 vCPUs (Intel Xeon)."]}